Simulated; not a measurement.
{"material": "Pm-3n V₃Sb(100) on C2/c SrSiO₃(100)", "family": "metals on semiconductors and insulators", "design": {"substrate": "SrSiO3", "film": "V3Sb", "fit": 1}, "method": "One abrupt interface between two stoichiometric slabs in vacuum, at 0 K, with the film strained to the substrate. Indices are on the axes of each space group's standard setting. Each crystal was relaxed beforehand in r²SCAN+rVV10 in VASP. The learned potential PET-MAD ranked its faces and endings, and with D3 chose the arrangement, and but for magnetic metals and some other magnets set the film's thinning and inner displacements and each slab's far face, which DFT holds as they are. r²SCAN+rVV10 in our DFT code (PAW, 480 eV, dipole correction) relaxed up to 6 Å on each side of the interface, and the same atoms of each slab alone, for up to three pairs of endings. The values are those of the pair with the highest work of separation less the cost of its two cuts, which is the potential's less what the bare slabs gain in DFT. Band edges are those of the unstrained bulk crystals in HSE06, plus any spin–orbit shift from r²SCAN in VASP, lined up by the atoms' potentials in each slab's middle, and followed to the interface along any field there.", "check_against_measurements": {"summary": "The barriers were compared with published measurements on 249 pairs, whatever face was measured and with a pair's two barriers related by its measured gap, and were 0.45 eV off for electrons and 0.53 for holes (root mean square), with the largest misses on wide gaps. Their differences between two substrates under one metal beat predicting none, though for electrons only narrowly without the gaps of over 5 eV, but those between two metals on one substrate didn't: they were 0.44 eV off against 0.38, though 70% of those measured at 0.2 eV or more had the right sign. The works were compared with those of 62 pairs, mostly from liquid drops on ceramics or glass and then raised by 28% (the median by which the solid metals' calculated surface energies exceed their liquids' measured surface tensions), and were 0.76 J/m² too high on average, most of all on nitrides, SiC and diamond, and their differences were worse than predicting none (1.04 against 0.54 J/m²). The dipole is unchecked. Where two metals' barriers were calculated to differ by 0.65 eV or more, the measured difference was typically a third of that, so a ranking of metals is the calculation's, and may not hold in real contacts. The 25 electron barriers that were calculated at 0.6 eV or less, with 1.5 eV or more for holes, were 0.5 eV too low on average. About a fifth of the library was added after this comparison: most of its magnets, ordered alloys and semimetals, every crystal of over 24 atoms, and those with Pr, Nd or a noble gas. Eleven electron barriers with those metals, seven of them Cr's, were then 0.77 eV off, or 0.43 without Cr on BN, which was 2.2 eV too low. Three more were stopped unfinished.", "properties": {"electron barrier": {"bar": "missed, with an error in a change of substrate of 0.63 eV, against a bar of 0.40 and 1.31 for predicting no change", "least_change_taken_as_resolved": "0.65 eV"}, "hole barrier": {"bar": "missed, with an error in a change of substrate of 0.80 eV, against a bar of 0.40 and 1.71 for predicting no change", "least_change_taken_as_resolved": "0.8 eV"}}, "failed": {"a barrier's change between two metals on one substrate": "an error of 0.44 eV, against a bar of 0.40 and 0.38 for predicting no change", "work of separation": "an error in a change of 1.04 J/m², against a bar of 0.45 and 0.54 for predicting no change"}}, "known_limit": "Against measurements of liquid metals on crystals with a gap, this method's works of separation did worse than predicting no change. They are those of ideal, clean faces, and can be many times the measured ones, above all on diamond, SiC and nitrides.", "warnings": ["Only those faces of SrSiO₃ that have small cells were tried, so it may have one of lower energy.", "Nothing tests how far the two crystals would react in time, or whether this interface could be grown. Other faces, endings or oxygen contents can give very different values."], "caution": "Some of these results are doubtful; see the notes after them.", "substrate": {"formula": "SrSiO3", "space_group": "C2/c", "lattice_lengths_A": [12.29, 7.119, 10.878], "face": "(100)", "cells_in_the_ending": 1, "outer_planes_before_relaxing": "Sr, O₂ at 0.3 Å, Si₂O₄ at 1.5 Å, Sr₂ at 1.9 Å (the cut goes through a plane of Sr₂, and leaves it partly filled, with Sr)", "on_the_relaxed_bare_face": "each element's outermost atom lies at a depth of 0.0 Å for Sr, 0.2 Å for O and 1.2 Å for Si", "hse06_gap_eV": 6.46, "r2scan_rvv10_gap_without_spin_orbit_coupling_eV": 5.24, "spin_orbit_coupling_included": true, "bare_ionisation_energy_eV": 6.62, "bare_electron_affinity_eV": 0.16}, "film": {"formula": "V3Sb", "space_group": "Pm-3n", "lattice_lengths_A": [4.899, 4.899, 4.899], "face": "(100)", "cells_in_the_ending": 1, "outer_planes_before_relaxing": "V, V₂Sb at 1.2 Å, V at 2.4 Å", "on_the_relaxed_bare_face": "each element's outermost atom lies at a depth of 0.0 Å for V and 0.9 Å for Sb", "note": "The lattice lengths are the unstrained crystal's, and the bare levels the strained film's.", "bare_work_function_eV": 3.5}, "fit": "6 cells of V₃Sb(100) on 2 of SrSiO₃(100), with [011] along [010], in 154.9 Å² and 360 atoms; the film is strained by +4.7% and +2.8% in the plane and −1.8% along its normal", "values": {"electron_barrier_eV": 1.98, "hole_barrier_eV": 4.48, "work_of_separation_J_per_m2": 1.03, "shortest_distance_across_A": 1.9, "interface_dipole_eV": 1.35}, "standard_errors": {}, "definitions": {"electron_barrier_eV": "The substrate's conduction edge less the Fermi level.", "hole_barrier_eV": "The Fermi level less the substrate's valence edge.", "work_of_separation_J_per_m2": "The energy to part the interface into two relaxed slabs, with the film still strained.", "shortest_distance_across_A": "The shortest distance between an atom of the substrate and one of the film.", "interface_dipole_eV": "How far joining raises the film's levels against the substrate's, from where a common vacuum level puts them."}, "search": ["the learned potential PET-MAD, with D3's dispersion, relaxed 32 placings of 2 pairs of endings, and has a work of separation of 1.05 J/m² for this one", "SrSiO₃ ends, before relaxing and in one cell of its face, in Sr, O₂ at 0.3 Å, Si₂O₄ at 1.5 Å, Sr₂ at 1.9 Å (the cut goes through a plane of Sr₂, and leaves it partly filled, with Sr)", "V₃Sb ends, before relaxing and in one cell of its face, in V, V₂Sb at 1.2 Å, V at 2.4 Å"], "other_endings": ["in the same DFT with V₃Sb ending in V₂Sb, V at 1.2 Å, V₂Sb at 2.4 Å, which ranks 0.29 J/m² behind: electron barrier 1.76 eV, hole barrier 4.70 eV, dipole +2.12 eV and work of separation 0.77 J/m², with a bare work function of 4.04 eV for V₃Sb and V–O nearest across (its joined cell's furthest atom, of O, moved 1.44 Å; less sure, for a rearranged joined cell)"], "bonding": "shortest distance across 1.90 Å (V–O, the film's atom first); contacts within 1.17 times their covalent radii and 0.7 Å of both atoms' shortest: V–O 2.6 per nm² at 1.90–1.97 Å, Sb–Sr 1.3 per nm² at 3.22–3.63 Å, V–Sr 2.6 per nm² at 3.27–3.73 Å", "structure": {"cell_A": [[7.119, 0.0, 0.0], [0.0, 21.755, 0.0], [0.0, 0.0, 50.4]], "symbols": "Sr O O O O Si Si O O Sr Sr O O Si Si O O O O Sr Sr O O Si Si O O O O Sr Sr O O O O Si Si O O Sr Sr O O Si Si O O O O Sr Sr O O Si Si O O O O Sr Sr O O O O Si Si O O Sr Sr O O Si Si O O O O Sr Sr O O Si Si O O O O Sr Sr O O O O Si Si O O Sr Sr O O Si Si O O O O Sr Sr O O Si Si O O O O Sr Sr O O O O Si Si O O Sr Sr O O Si Si O O O O Sr Sr O O Si Si O O O O Sr Sr O O O O Si Si O O Sr Sr O O Si Si O O O O Sr Sr O O Si Si O O O O Sr Sr O O O O Si Si O O Sr Sr O O Si Si O O O O Sr Sr O O Si Si O O O O Sr Sr O O O O Si Si O O Sr Sr O O Si Si O O O O Sr Sr O O Si Si O O O O Sr V V Sb V V V Sb V V V Sb V V V Sb V V V Sb V V V Sb V V V Sb V V V Sb V V V Sb V V V Sb V V V Sb V V V Sb V V V Sb V V V Sb V V V Sb V V V Sb V V V Sb V V V Sb V V V Sb V V V Sb V V V Sb V V V Sb V V V Sb V V V Sb V V V Sb V V V Sb V V V Sb V V V Sb V V V Sb V V V Sb V", "substrate_atoms": 240, "positions_from_the_learned_potential_A": [[5.67, 2.99, 7.63], [6.21, 7.16, 7.79], [0.71, 1.95, 7.83], [6.59, 4.63, 8.89], [0.66, 10.13, 8.91], [6.88, 6.24, 8.86], [0.36, 0.79, 8.89], [5.78, 0.9, 8.98], [1.41, 6.3, 9.06], [5.41, 8.99, 9.26], [1.81, 3.71, 9.52], [4.06, 2.7, 9.55], [3.29, 8.09, 9.94], [4.76, 1.4, 10.21], [2.42, 6.82, 10.28], [0.95, 1.41, 10.35], [6.26, 6.76, 10.35], [3.09, 5.46, 10.83], [4.01, 0.14, 10.77], [1.89, 9.87, 11.18], [5.31, 4.57, 11.34], [1.4, 7.3, 11.54], [5.73, 1.96, 11.44], [0.26, 1.99, 11.74], [6.87, 7.41, 11.74], [0.65, 3.54, 11.79], [6.49, 8.96, 11.74], [0.56, 0.95, 12.9], [6.49, 6.38, 12.89], [1.78, 5.24, 13.16], [5.34, 10.68, 13.16], [2.88, 9.55, 13.47], [4.24, 4.11, 13.47], [2.9, 6.93, 14.57], [4.22, 1.49, 14.57], [3.26, 8.49, 14.6], [3.86, 3.05, 14.6], [2.21, 3.15, 14.79], [4.91, 8.59, 14.79], [1.72, 0.53, 15.03], [5.4, 5.97, 15.03], [0.46, 4.96, 15.48], [6.66, 10.4, 15.48], [1.19, 3.65, 16.02], [5.93, 9.09, 16.02], [4.5, 3.65, 16.02], [2.62, 9.09, 16.02], [6.66, 7.78, 16.56], [0.46, 2.35, 16.56], [5.4, 1.33, 17.01], [1.72, 6.77, 17.01], [4.91, 9.59, 17.24], [2.21, 4.15, 17.24], [3.86, 4.25, 17.44], [3.26, 9.69, 17.44], [4.22, 5.81, 17.47], [2.9, 0.37, 17.47], [4.24, 3.19, 18.57], [2.88, 8.63, 18.57], [5.34, 7.5, 18.88], [1.78, 2.06, 18.88], [6.44, 0.93, 19.19], [0.68, 6.36, 19.19], [6.46, 9.19, 20.28], [0.66, 3.75, 20.28], [6.82, 10.74, 20.31], [0.3, 5.3, 20.31], [5.77, 5.4, 20.51], [1.35, 10.84, 20.51], [5.28, 2.79, 20.75], [1.84, 8.22, 20.75], [4.02, 7.21, 21.2], [3.1, 1.77, 21.2], [4.75, 5.9, 21.74], [2.37, 0.47, 21.74], [0.94, 5.9, 21.74], [6.18, 0.47, 21.74], [3.1, 10.04, 22.28], [4.02, 4.6, 22.28], [1.84, 3.59, 22.73], [5.28, 9.02, 22.73], [1.35, 0.97, 22.96], [5.77, 6.41, 22.96], [0.3, 6.51, 23.16], [6.82, 1.07, 23.16], [0.66, 8.06, 23.19], [6.46, 2.62, 23.19], [0.68, 5.45, 24.29], [6.44, 0.01, 24.29], [1.78, 9.75, 24.59], [5.34, 4.31, 24.59], [2.87, 3.23, 24.95], [4.21, 8.67, 24.94], [2.85, 0.61, 26.02], [4.31, 6.04, 25.99], [3.24, 2.15, 26.06], [3.91, 7.58, 26.04], [2.26, 7.62, 26.31], [4.88, 2.27, 26.3], [1.71, 5.03, 26.4], [5.5, 10.55, 26.51], [0.55, 9.46, 27.03], [6.62, 4.05, 27.08], [1.29, 8.16, 27.54], [5.89, 2.7, 27.57], [4.6, 8.14, 27.46], [2.58, 2.74, 27.49], [6.7, 1.41, 27.92], [0.55, 6.88, 28.16], [5.47, 5.84, 28.37], [1.67, 0.54, 28.53], [4.84, 3.16, 28.8], [2.35, 8.64, 28.77], [4.02, 8.85, 28.84], [3.23, 3.47, 28.82], [4.27, 10.39, 28.8], [3.09, 5.06, 28.64], [4.52, 7.78, 29.96], [2.34, 2.85, 30.0], [2.13, 6.58, 30.17], [5.67, 13.87, 7.63], [6.21, 18.03, 7.79], [0.71, 12.82, 7.83], [6.59, 15.51, 8.89], [0.66, 21.01, 8.91], [6.88, 17.12, 8.86], [0.36, 11.67, 8.89], [5.78, 11.77, 8.98], [1.41, 17.18, 9.06], [5.41, 19.87, 9.26], [1.81, 14.59, 9.52], [4.06, 13.58, 9.55], [3.29, 18.96, 9.94], [4.76, 12.28, 10.21], [2.42, 17.7, 10.28], [0.95, 12.29, 10.35], [6.26, 17.64, 10.35], [3.09, 16.34, 10.83], [4.01, 11.01, 10.77], [1.89, 20.75, 11.18], [5.31, 15.45, 11.34], [1.4, 18.17, 11.54], [5.73, 12.83, 11.44], [0.26, 12.87, 11.74], [6.87, 18.29, 11.74], [0.65, 14.42, 11.79], [6.49, 19.84, 11.74], [0.56, 11.83, 12.9], [6.49, 17.26, 12.89], [1.78, 16.12, 13.16], [5.34, 21.56, 13.16], [2.88, 20.43, 13.47], [4.24, 14.99, 13.47], [2.9, 17.81, 14.57], [4.22, 12.37, 14.57], [3.26, 19.37, 14.6], [3.86, 13.93, 14.6], [2.21, 14.03, 14.79], [4.91, 19.47, 14.79], [1.72, 11.41, 15.03], [5.4, 16.85, 15.03], [0.46, 15.84, 15.48], [6.66, 21.27, 15.48], [1.19, 14.53, 16.02], [5.93, 19.97, 16.02], [4.5, 14.53, 16.02], [2.62, 19.97, 16.02], [6.66, 18.66, 16.56], [0.46, 13.22, 16.56], [5.4, 12.21, 17.01], [1.72, 17.65, 17.01], [4.91, 20.47, 17.24], [2.21, 15.03, 17.24], [3.86, 15.13, 17.44], [3.26, 20.57, 17.44], [4.22, 16.69, 17.47], [2.9, 11.25, 17.47], [4.24, 14.07, 18.57], [2.88, 19.51, 18.57], [5.34, 18.38, 18.88], [1.78, 12.94, 18.88], [6.44, 11.8, 19.19], [0.68, 17.24, 19.19], [6.46, 20.06, 20.28], [0.66, 14.62, 20.28], [6.82, 21.62, 20.31], [0.3, 16.18, 20.31], [5.77, 16.28, 20.51], [1.35, 21.72, 20.51], [5.28, 13.66, 20.75], [1.84, 19.1, 20.75], [4.02, 18.09, 21.2], [3.1, 12.65, 21.2], [4.75, 16.78, 21.74], [2.37, 11.34, 21.74], [0.94, 16.78, 21.74], [6.18, 11.34, 21.74], [3.1, 20.92, 22.28], [4.02, 15.48, 22.28], [1.84, 14.46, 22.73], [5.28, 19.9, 22.73], [1.35, 11.84, 22.96], [5.77, 17.28, 22.96], [0.3, 17.39, 23.16], [6.82, 11.95, 23.16], [0.66, 18.94, 23.19], [6.46, 13.5, 23.19], [0.68, 16.32, 24.29], [6.44, 10.88, 24.29], [1.78, 20.63, 24.59], [5.34, 15.19, 24.59], [2.91, 14.1, 24.96], [4.19, 19.51, 24.99], [2.93, 11.48, 26.03], [4.21, 16.89, 26.1], [3.31, 13.02, 26.07], [3.82, 18.44, 26.11], [2.16, 18.49, 26.31], [4.96, 13.13, 26.27], [1.72, 15.89, 26.42], [5.38, 21.44, 26.48], [0.38, 20.31, 26.91], [6.64, 14.99, 26.97], [1.11, 19.04, 27.48], [6.01, 13.61, 27.49], [4.42, 19.0, 27.57], [2.7, 13.62, 27.52], [6.88, 12.35, 27.81], [0.41, 17.74, 28.1], [5.36, 16.71, 28.38], [1.83, 11.3, 28.34], [5.02, 14.11, 28.74], [2.07, 19.59, 28.73], [3.73, 19.82, 28.84], [3.39, 14.16, 28.93], [4.03, 21.36, 28.73], [2.99, 15.71, 29.03], [4.08, 18.92, 30.13], [2.9, 13.06, 30.01], [1.78, 17.37, 30.2], [1.63, 8.67, 42.33], [3.21, 7.12, 42.33], [4.2, 9.71, 42.77], [2.42, 11.53, 41.4], [3.32, 8.8, 40.2], [5.1, 10.64, 40.21], [0.65, 9.72, 40.1], [2.43, 11.53, 39.0], [1.56, 8.77, 37.77], [3.3, 7.04, 37.76], [4.21, 9.72, 37.77], [2.41, 11.52, 36.55], [3.29, 8.8, 35.31], [5.11, 10.64, 35.3], [0.64, 9.71, 35.45], [2.4, 11.52, 34.13], [1.47, 8.77, 33.14], [3.29, 7.1, 33.17], [4.13, 9.84, 32.78], [3.09, 12.31, 31.72], [1.63, 1.42, 42.33], [3.21, 21.62, 42.33], [4.2, 2.46, 42.77], [2.42, 4.28, 41.4], [3.32, 1.55, 40.2], [5.1, 3.39, 40.21], [0.65, 2.47, 40.1], [2.43, 4.28, 39.0], [1.56, 1.52, 37.77], [3.3, 21.54, 37.76], [4.21, 2.47, 37.77], [2.41, 4.27, 36.54], [3.3, 1.54, 35.34], [5.08, 3.41, 35.33], [0.65, 2.48, 35.43], [2.36, 4.29, 34.07], [1.42, 1.57, 33.06], [3.44, 21.63, 33.18], [4.14, 2.55, 32.82], [1.78, 3.45, 31.71], [5.19, 5.05, 42.33], [6.77, 3.49, 42.33], [0.64, 6.09, 42.77], [5.98, 7.9, 41.4], [6.88, 5.17, 40.2], [1.54, 7.01, 40.21], [4.21, 6.09, 40.1], [5.99, 7.91, 39.0], [5.12, 5.15, 37.77], [6.86, 3.41, 37.76], [0.65, 6.09, 37.77], [5.96, 7.9, 36.55], [6.84, 5.16, 35.33], [1.49, 7.04, 35.3], [4.19, 6.08, 35.42], [5.92, 7.98, 34.1], [4.92, 5.3, 32.97], [6.8, 3.32, 33.1], [0.48, 6.05, 32.83], [5.21, 7.51, 31.74], [1.63, 15.92, 42.33], [3.21, 14.37, 42.33], [4.2, 16.96, 42.77], [2.42, 18.78, 41.4], [3.32, 16.05, 40.2], [5.1, 17.89, 40.21], [0.65, 16.97, 40.1], [2.43, 18.78, 39.0], [1.56, 16.03, 37.77], [3.3, 14.29, 37.76], [4.21, 16.97, 37.77], [2.43, 18.79, 36.54], [3.3, 16.05, 35.36], [5.13, 17.89, 35.35], [0.66, 16.99, 35.47], [2.48, 18.75, 34.11], [1.43, 15.93, 33.2], [3.38, 14.22, 33.09], [4.15, 16.98, 32.85], [3.54, 19.54, 31.87], [5.19, 19.55, 42.33], [6.77, 18.0, 42.33], [0.64, 20.59, 42.77], [5.98, 0.65, 41.4], [6.88, 19.68, 40.2], [1.54, 21.52, 40.21], [4.21, 20.6, 40.1], [5.99, 0.65, 39.0], [5.12, 19.65, 37.77], [6.86, 17.91, 37.76], [0.65, 20.6, 37.77], [5.99, 0.66, 36.57], [6.93, 19.65, 35.32], [1.58, 21.5, 35.33], [4.21, 20.58, 35.47], [6.01, 0.65, 34.12], [5.28, 19.74, 33.22], [6.88, 17.75, 33.11], [0.88, 20.5, 32.71], [5.88, 0.52, 32.11], [5.19, 12.3, 42.33], [6.77, 10.75, 42.33], [0.64, 13.34, 42.77], [5.98, 15.16, 41.4], [6.88, 12.42, 40.2], [1.54, 14.27, 40.21], [4.21, 13.35, 40.1], [5.99, 15.16, 39.0], [5.12, 12.4, 37.77], [6.86, 10.66, 37.76], [0.65, 13.35, 37.77], [5.98, 15.15, 36.59], [6.89, 12.38, 35.33], [1.54, 14.28, 35.31], [4.19, 13.32, 35.45], [6.0, 15.16, 34.13], [5.11, 12.51, 33.1], [6.82, 10.59, 33.17], [0.71, 13.24, 32.81], [6.11, 15.25, 32.11]], "relaxed_positions_A": [[5.67, 2.99, 7.63], [6.21, 7.16, 7.79], [0.71, 1.95, 7.83], [6.59, 4.63, 8.89], [0.66, 10.13, 8.91], [6.88, 6.24, 8.86], [0.36, 0.79, 8.89], [5.78, 0.9, 8.98], [1.41, 6.3, 9.06], [5.41, 8.99, 9.26], [1.81, 3.71, 9.52], [4.06, 2.7, 9.55], [3.29, 8.09, 9.94], [4.76, 1.4, 10.21], [2.42, 6.82, 10.28], [0.95, 1.41, 10.35], [6.26, 6.76, 10.35], [3.09, 5.46, 10.83], [4.01, 0.14, 10.77], [1.89, 9.87, 11.18], [5.31, 4.57, 11.34], [1.4, 7.3, 11.54], [5.73, 1.96, 11.44], [0.26, 1.99, 11.74], [6.87, 7.41, 11.74], [0.65, 3.54, 11.79], [6.49, 8.96, 11.74], [0.56, 0.95, 12.9], [6.49, 6.38, 12.89], [1.78, 5.24, 13.16], [5.34, 10.68, 13.16], [2.88, 9.55, 13.47], [4.24, 4.11, 13.47], [2.9, 6.93, 14.57], [4.22, 1.49, 14.57], [3.26, 8.49, 14.6], [3.86, 3.05, 14.6], [2.21, 3.15, 14.79], [4.91, 8.59, 14.79], [1.72, 0.53, 15.03], [5.4, 5.97, 15.03], [0.46, 4.96, 15.48], [6.66, 10.4, 15.48], [1.19, 3.65, 16.02], [5.93, 9.09, 16.02], [4.5, 3.65, 16.02], [2.62, 9.09, 16.02], [6.66, 7.78, 16.56], [0.46, 2.35, 16.56], [5.4, 1.33, 17.01], [1.72, 6.77, 17.01], [4.91, 9.59, 17.24], [2.21, 4.15, 17.24], [3.86, 4.25, 17.44], [3.26, 9.69, 17.44], [4.22, 5.81, 17.47], [2.9, 0.37, 17.47], [4.24, 3.19, 18.57], [2.88, 8.63, 18.57], [5.34, 7.5, 18.88], [1.78, 2.06, 18.88], [6.44, 0.93, 19.19], [0.68, 6.36, 19.19], [6.46, 9.19, 20.28], [0.66, 3.75, 20.28], [6.82, 10.74, 20.31], [0.3, 5.3, 20.31], [5.77, 5.4, 20.51], [1.35, 10.84, 20.51], [5.28, 2.79, 20.75], [1.84, 8.22, 20.75], [4.02, 7.21, 21.2], [3.1, 1.77, 21.2], [4.75, 5.9, 21.74], [2.37, 0.47, 21.74], [0.94, 5.9, 21.74], [6.18, 0.47, 21.74], [3.1, 10.04, 22.28], [4.02, 4.6, 22.28], [1.84, 3.59, 22.73], [5.28, 9.02, 22.73], [1.35, 0.97, 22.96], [5.77, 6.41, 22.96], [0.3, 6.51, 23.16], [6.82, 1.07, 23.16], [0.66, 8.06, 23.19], [6.46, 2.62, 23.19], [0.68, 5.45, 24.29], [6.44, 0.01, 24.29], [1.78, 9.75, 24.59], [5.34, 4.31, 24.59], [2.87, 3.23, 24.92], [4.2, 8.67, 24.87], [2.85, 0.61, 25.97], [4.3, 6.04, 25.93], [3.24, 2.15, 26.03], [3.91, 7.58, 25.99], [2.25, 7.63, 26.25], [4.88, 2.27, 26.25], [1.72, 5.03, 26.41], [5.49, 10.56, 26.52], [0.55, 9.45, 26.99], [6.63, 4.05, 26.99], [1.29, 8.15, 27.5], [5.9, 2.7, 27.51], [4.6, 8.15, 27.4], [2.61, 2.74, 27.47], [6.74, 1.41, 27.84], [0.56, 6.85, 28.08], [5.48, 5.84, 28.27], [1.69, 0.58, 28.59], [4.87, 3.18, 28.74], [2.36, 8.61, 28.71], [4.03, 8.83, 28.81], [3.26, 3.49, 28.8], [4.27, 10.38, 28.77], [3.1, 5.07, 28.59], [4.55, 7.76, 29.91], [2.39, 2.87, 29.99], [2.14, 6.58, 30.15], [5.67, 13.87, 7.63], [6.21, 18.03, 7.79], [0.71, 12.82, 7.83], [6.59, 15.51, 8.89], [0.66, 21.01, 8.91], [6.88, 17.12, 8.86], [0.36, 11.67, 8.89], [5.78, 11.77, 8.98], [1.41, 17.18, 9.06], [5.41, 19.87, 9.26], [1.81, 14.59, 9.52], [4.06, 13.58, 9.55], [3.29, 18.96, 9.94], [4.76, 12.28, 10.21], [2.42, 17.7, 10.28], [0.95, 12.29, 10.35], [6.26, 17.64, 10.35], [3.09, 16.34, 10.83], [4.01, 11.01, 10.77], [1.89, 20.75, 11.18], [5.31, 15.45, 11.34], [1.4, 18.17, 11.54], [5.73, 12.83, 11.44], [0.26, 12.87, 11.74], [6.87, 18.29, 11.74], [0.65, 14.42, 11.79], [6.49, 19.84, 11.74], [0.56, 11.83, 12.9], [6.49, 17.26, 12.89], [1.78, 16.12, 13.16], [5.34, 21.56, 13.16], [2.88, 20.43, 13.47], [4.24, 14.99, 13.47], [2.9, 17.81, 14.57], [4.22, 12.37, 14.57], [3.26, 19.37, 14.6], [3.86, 13.93, 14.6], [2.21, 14.03, 14.79], [4.91, 19.47, 14.79], [1.72, 11.41, 15.03], [5.4, 16.85, 15.03], [0.46, 15.84, 15.48], [6.66, 21.27, 15.48], [1.19, 14.53, 16.02], [5.93, 19.97, 16.02], [4.5, 14.53, 16.02], [2.62, 19.97, 16.02], [6.66, 18.66, 16.56], [0.46, 13.22, 16.56], [5.4, 12.21, 17.01], [1.72, 17.65, 17.01], [4.91, 20.47, 17.24], [2.21, 15.03, 17.24], [3.86, 15.13, 17.44], [3.26, 20.57, 17.44], [4.22, 16.69, 17.47], [2.9, 11.25, 17.47], [4.24, 14.07, 18.57], [2.88, 19.51, 18.57], [5.34, 18.38, 18.88], [1.78, 12.94, 18.88], [6.44, 11.8, 19.19], [0.68, 17.24, 19.19], [6.46, 20.06, 20.28], [0.66, 14.62, 20.28], [6.82, 21.62, 20.31], [0.3, 16.18, 20.31], [5.77, 16.28, 20.51], [1.35, 21.72, 20.51], [5.28, 13.66, 20.75], [1.84, 19.1, 20.75], [4.02, 18.09, 21.2], [3.1, 12.65, 21.2], [4.75, 16.78, 21.74], [2.37, 11.34, 21.74], [0.94, 16.78, 21.74], [6.18, 11.34, 21.74], [3.1, 20.92, 22.28], [4.02, 15.48, 22.28], [1.84, 14.46, 22.73], [5.28, 19.9, 22.73], [1.35, 11.84, 22.96], [5.77, 17.28, 22.96], [0.3, 17.39, 23.16], [6.82, 11.95, 23.16], [0.66, 18.94, 23.19], [6.46, 13.5, 23.19], [0.68, 16.32, 24.29], [6.44, 10.88, 24.29], [1.78, 20.63, 24.59], [5.34, 15.19, 24.59], [2.89, 14.07, 24.93], [4.19, 19.49, 24.93], [2.92, 11.46, 26.0], [4.21, 16.88, 26.04], [3.3, 13.01, 26.05], [3.81, 18.43, 26.06], [2.16, 18.49, 26.24], [4.95, 13.13, 26.24], [1.72, 15.87, 26.45], [5.37, 21.43, 26.49], [0.32, 20.26, 26.79], [6.63, 14.99, 26.92], [1.09, 19.02, 27.41], [6.0, 13.62, 27.46], [4.4, 19.0, 27.52], [2.7, 13.59, 27.5], [6.89, 12.35, 27.75], [0.41, 17.7, 28.01], [5.34, 16.72, 28.38], [1.81, 11.29, 28.38], [5.01, 14.1, 28.71], [2.04, 19.61, 28.64], [3.69, 19.81, 28.8], [3.38, 14.14, 28.91], [4.01, 21.34, 28.7], [2.98, 15.7, 28.96], [3.99, 18.86, 30.07], [2.89, 13.05, 29.99], [1.75, 17.35, 30.15], [1.65, 8.68, 42.34], [3.23, 7.12, 42.34], [4.22, 9.72, 42.79], [2.44, 11.53, 41.41], [3.34, 8.8, 40.22], [5.12, 10.64, 40.23], [0.67, 9.72, 40.12], [2.45, 11.54, 39.01], [1.58, 8.78, 37.78], [3.32, 7.04, 37.78], [4.23, 9.72, 37.78], [2.44, 11.52, 36.55], [3.34, 8.76, 35.35], [5.11, 10.66, 35.31], [0.66, 9.71, 35.45], [2.43, 11.54, 34.14], [1.42, 8.67, 33.16], [3.3, 7.07, 33.16], [4.12, 9.79, 32.81], [3.12, 12.27, 31.71], [1.65, 1.42, 42.34], [3.23, 21.63, 42.34], [4.22, 2.47, 42.79], [2.44, 4.28, 41.41], [3.34, 1.55, 40.22], [5.12, 3.39, 40.23], [0.67, 2.47, 40.12], [2.45, 4.28, 39.01], [1.58, 1.53, 37.78], [3.32, 21.54, 37.78], [4.23, 2.47, 37.78], [2.42, 4.26, 36.54], [3.29, 1.54, 35.37], [5.08, 3.42, 35.35], [0.66, 2.48, 35.44], [2.39, 4.25, 34.1], [1.46, 1.54, 33.09], [3.46, 21.54, 33.13], [4.15, 2.48, 32.84], [1.82, 3.45, 31.74], [5.21, 5.05, 42.34], [6.79, 3.5, 42.34], [0.66, 6.09, 42.79], [6.0, 7.91, 41.41], [6.9, 5.18, 40.22], [1.56, 7.02, 40.23], [4.23, 6.1, 40.12], [6.01, 7.91, 39.01], [5.14, 5.15, 37.78], [6.88, 3.42, 37.78], [0.67, 6.1, 37.78], [5.98, 7.9, 36.54], [6.84, 5.13, 35.34], [1.51, 7.05, 35.29], [4.2, 6.08, 35.44], [5.93, 7.96, 34.11], [4.95, 5.22, 33.03], [6.82, 3.31, 33.07], [0.48, 6.0, 32.84], [5.21, 7.49, 31.75], [1.65, 15.93, 42.34], [3.23, 14.38, 42.34], [4.22, 16.97, 42.79], [2.44, 18.79, 41.41], [3.34, 16.05, 40.22], [5.12, 17.9, 40.23], [0.67, 16.98, 40.12], [2.45, 18.79, 39.01], [1.58, 16.03, 37.78], [3.32, 14.29, 37.78], [4.23, 16.98, 37.78], [2.45, 18.8, 36.55], [3.32, 16.01, 35.38], [5.15, 17.9, 35.33], [0.69, 16.98, 35.45], [2.52, 18.77, 34.13], [1.41, 15.88, 33.15], [3.37, 14.21, 33.11], [4.13, 16.92, 32.85], [3.46, 19.44, 31.86], [5.21, 19.55, 42.34], [6.79, 18.0, 42.34], [0.66, 20.59, 42.79], [6.0, 0.66, 41.41], [6.9, 19.68, 40.22], [1.56, 21.52, 40.23], [4.23, 20.6, 40.12], [6.01, 0.66, 39.01], [5.14, 19.66, 37.78], [6.88, 17.92, 37.78], [0.67, 20.6, 37.78], [6.01, 0.65, 36.57], [6.94, 19.63, 35.36], [1.61, 21.49, 35.33], [4.23, 20.57, 35.47], [6.04, 0.62, 34.13], [5.27, 19.7, 33.2], [6.85, 17.68, 33.07], [0.88, 20.46, 32.72], [5.98, 0.55, 32.15], [5.21, 12.3, 42.34], [6.79, 10.75, 42.34], [0.66, 13.34, 42.79], [6.0, 15.16, 41.41], [6.9, 12.43, 40.22], [1.56, 14.27, 40.23], [4.23, 13.35, 40.12], [6.01, 15.16, 39.01], [5.14, 12.4, 37.78], [6.88, 10.67, 37.78], [0.67, 13.35, 37.78], [6.0, 15.15, 36.6], [6.9, 12.36, 35.35], [1.57, 14.26, 35.32], [4.22, 13.32, 35.45], [6.01, 15.16, 34.16], [5.12, 12.44, 33.11], [6.86, 10.57, 33.13], [0.7, 13.2, 32.79], [6.2, 15.27, 32.09]], "largest_force_eV_per_A": 0.075}, "notes_on_the_results": {"warnings": ["SrSiO₃'s bare levels, and so the dipole, are those of its partly filled plane, and may be far from a real surface's. So may the line-up, where the crystals hardly bond.", "The joined cell has rearranged, moving an atom of V in V₃Sb by 1.2 Å, and another search could end elsewhere."]}, "run_times": ["structure search with the learned potential PET-MAD and D3 (360 atoms): 1,527 s on 16 vCPUs (AMD EPYC).", "r²SCAN+rVV10 potentials and edges of a bulk crystal in our DFT code (30 atoms): 16 s on 16 vCPUs (AMD EPYC).", "HSE06 band edges of a bulk crystal in our DFT code (30 atoms): 9 s on 60 vCPUs (AMD EPYC).", "r²SCAN+rVV10 relaxation of a slab in our DFT code, 2 runs (360 atoms): 1,510 to 1,814 s each on 60 vCPUs (Intel Xeon).", "r²SCAN+rVV10 single point of a slab in our DFT code, 2 runs (360 atoms): 563 to 586 s each on 60 vCPUs (Intel Xeon).", "r²SCAN+rVV10 relaxation of a slab in our DFT code, 3 runs (120 to 240 atoms): 259 to 479 s each on 16 vCPUs (AMD EPYC).", "r²SCAN+rVV10 single point of a slab in our DFT code, 3 runs (120 to 240 atoms): 135 to 233 s each on 16 vCPUs (AMD EPYC).", "r²SCAN+rVV10 relaxation of a slab in our DFT code, with no result as it stopped with an error, 2 runs: 580 to 1,457 s each on 16 vCPUs (AMD EPYC, Intel Xeon)."]}